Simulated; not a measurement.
{"material": "F-43m BN(100) on I4/mmm Rb₂HgO₂(001)", "family": "junctions of semiconductors and insulators", "design": {"substrate": "Rb2HgO2", "film": "BN F-43m", "fit": 1}, "method": "One abrupt interface between two stoichiometric slabs in vacuum, at 0 K, with the film strained to the substrate. Indices are on the axes of each space group's standard setting. Each crystal was relaxed beforehand in r²SCAN+rVV10 in VASP. The learned potential PET-MAD ranked its faces and endings, and with D3 chose the arrangement, and but for magnetic metals and some other magnets set the film's thinning and inner displacements and each slab's far face, which DFT holds as they are. r²SCAN+rVV10 in our DFT code (PAW, 480 eV, dipole correction) relaxed up to 6 Å on each side of the interface, and the same atoms of each slab alone, for up to three pairs of endings. The values are those of the pair with the highest work of separation less the cost of its two cuts, which is the potential's less what the bare slabs gain in DFT. Band edges are those of the unstrained bulk crystals in HSE06, plus any spin–orbit shift from r²SCAN in VASP, lined up by the atoms' potentials in each slab's middle, and followed to the interface along any field there.", "check_against_measurements": {"summary": "The valence offsets were compared with published measurements on 103 pairs, whatever face was measured, and the conduction offsets on 40, many of them derived from measured gaps. They were 0.91 and 0.93 eV off (root mean square). Half of the valence offsets were within 0.38 eV, but 19 missed by over 1 eV, and the worst by 3.9 eV. Sorted afterwards, those with a face that is said to be made neutral by a partly filled plane, or with a warning of a field, did no better than predicting no change, and those with a gap of over 6 eV were about 1.2 eV off. The work and the dipole are unchecked. About a fifth of the library was added after this comparison: most of its magnets, ordered alloys and semimetals, every crystal of over 24 atoms, and those with Pr, Nd or a noble gas.", "properties": {"valence offset": {"bar": "missed, with a mean error in a change of 0.92 eV, against a bar of 0.35 and 1.76 for predicting no change", "least_change_taken_as_resolved": "0.95 eV"}, "conduction offset": {"bar": "missed, with a mean error in a change of 0.70 eV, against a bar of 0.35 and 1.42 for predicting no change", "least_change_taken_as_resolved": "0.95 eV"}}}, "known_limit": "Our DFT code often warns that a k-mesh, which is shifted off Γ, lacks the crystal's symmetry. For 107 bulk crystals with that warning, the HSE06 gaps were within 0.1 eV of VASP's. Its effect on the slabs is untested.", "warnings": ["Nothing tests how far the two crystals would react in time, or whether this interface could be grown. Other faces, endings or oxygen contents can give very different values."], "caution": "Some of these results are doubtful; see the notes after them.", "substrate": {"formula": "Rb2HgO2", "space_group": "I4/mmm", "lattice_lengths_A": [4.087, 4.087, 14.263], "face": "(001)", "cells_in_the_ending": 1, "outer_planes_before_relaxing": "Rb, O at 0.4 Å, Hg at 2.4 Å", "on_the_relaxed_bare_face": "each element's outermost atom lies at a depth of 0.0 Å for Rb, 0.4 Å for O and 2.4 Å for Hg", "hse06_gap_eV": 3.39, "r2scan_rvv10_gap_without_spin_orbit_coupling_eV": 2.46, "spin_orbit_coupling_included": true, "bare_ionisation_energy_eV": 3.67, "bare_electron_affinity_eV": 0.28}, "film": {"formula": "BN", "space_group": "F-43m", "lattice_lengths_A": [3.611, 3.611, 3.611], "face": "(100)", "cells_in_the_ending": 2, "outer_planes_before_relaxing": "B, N₂ at 0.9 Å, B₂ at 1.8 Å, N₂ at 2.7 Å", "on_the_relaxed_bare_face": "each element's outermost atom lies at a depth of 0.0 Å for B and 0.4 Å for N", "note": "The lattice lengths are the unstrained crystal's, and the bare levels the strained film's.", "hse06_gap_eV": 5.79, "r2scan_rvv10_gap_without_spin_orbit_coupling_eV": 4.96, "spin_orbit_coupling_included": false, "bare_ionisation_energy_eV": 6.47, "bare_electron_affinity_eV": 0.68}, "fit": "10 cells of BN(100) on 4 of Rb₂HgO₂(001), with [02-1] along [010], in 66.8 Å² and 220 atoms; the film is strained by +1.2% and +1.2% in the plane and −0.6% along its normal", "values": {"valence_offset_eV": 0.52, "conduction_offset_eV": 2.92, "work_of_separation_J_per_m2": 0.71, "shortest_distance_across_A": 1.4, "interface_dipole_eV": 3.32, "alignment": "staggered (type II), with the lower conduction edge in Rb₂HgO₂ and the higher valence edge in BN"}, "standard_errors": {}, "definitions": {"valence_offset_eV": "The film's valence edge less the substrate's.", "conduction_offset_eV": "The film's conduction edge less the substrate's.", "work_of_separation_J_per_m2": "The energy to part the interface into two relaxed slabs, with the film still strained.", "shortest_distance_across_A": "The shortest distance between an atom of the substrate and one of the film.", "interface_dipole_eV": "How far joining raises the film's levels against the substrate's, from where a common vacuum level puts them."}, "search": ["the learned potential PET-MAD, with D3's dispersion, relaxed 32 placings of 2 pairs of endings, and has a work of separation of 0.41 J/m² for this one", "Rb₂HgO₂ ends, before relaxing and in one cell of its face, in Rb, O at 0.4 Å, Hg at 2.4 Å", "BN(100) is made neutral by a partly filled outer plane, and ends, before relaxing and in 2 cells of its face, in B, N₂ at 0.9 Å, B₂ at 1.8 Å, N₂ at 2.7 Å"], "other_endings": ["in the same DFT with BN ending in N, B₂ at 0.9 Å, N₂ at 1.8 Å, B₂ at 2.7 Å, which ranks 0.52 J/m² behind: valence offset −3.91 eV, conduction offset −1.51 eV, dipole +2.58 eV and work of separation 0.35 J/m², with a bare ionisation energy of 10.16 eV for BN and N–Rb nearest across (its joined cell's furthest atom, of B, moved 0.31 Å; less sure, for next to no gap in the joined cell and states deep in a bare slab's gap)"], "bonding": "shortest distance across 1.40 Å (B–O, the film's atom first); contacts within 1.17 times their covalent radii and 0.7 Å of both atoms' shortest: B–O 1.5 per nm² at 1.40 Å, B–Rb 9.0 per nm² at 2.85–3.49 Å, N–Rb 9.0 per nm² at 2.92–3.25 Å", "structure": {"cell_A": [[8.174, 0.0, 0.0], [0.0, 8.174, 0.0], [0.0, 0.0, 48.0]], "symbols": "Rb O Hg O Rb Rb O Hg O Rb Rb O Hg O Rb Rb O Hg O Rb Rb O Hg O Rb Rb O Hg O Rb Rb O Hg O Rb Rb O Hg O Rb Rb O Hg O Rb Rb O Hg O Rb Rb O Hg O Rb Rb O Hg O Rb B N N B B N N B B N N B B N N B B N N B B N N B B N N B B N N B B N N B B N N B B N N B B N N B B N N B B N N B B N N B B N N B B N N B B N N B B N N B B N N B B N N B B N N B B N N B B N N B B N N B B N N B B N N B B N N B B N N B B N N B B N N B B N N B B N N B B N N B B N N B B N N B B N N B B N N B B N N B B N N B", "substrate_atoms": 60, "positions_from_the_learned_potential_A": [[2.05, 2.05, 6.55], [0.01, 0.01, 7.05], [0.0, 0.01, 9.02], [4.09, 4.09, 10.99], [2.04, 2.04, 11.39], [0.0, 0.0, 13.75], [2.04, 2.04, 14.15], [2.04, 2.04, 16.14], [2.04, 2.04, 18.12], [0.0, 0.0, 18.52], [2.04, 2.04, 20.88], [0.0, 0.0, 21.22], [8.17, 8.17, 23.18], [4.06, 4.05, 25.91], [2.14, 1.81, 25.54], [2.05, 6.14, 6.55], [0.01, 4.1, 7.05], [0.0, 4.09, 9.02], [4.09, 8.17, 10.99], [2.04, 6.13, 11.39], [0.0, 4.09, 13.75], [2.04, 6.13, 14.15], [2.04, 6.13, 16.14], [2.04, 6.13, 18.12], [0.0, 4.09, 18.52], [2.04, 6.13, 20.88], [0.0, 4.09, 21.18], [8.16, 4.08, 23.15], [4.08, 8.15, 25.1], [1.83, 5.95, 25.68], [6.14, 2.05, 6.55], [4.1, 0.01, 7.05], [4.09, 0.01, 9.02], [8.17, 4.09, 10.99], [6.13, 2.04, 11.39], [4.09, 0.0, 13.75], [6.13, 2.04, 14.15], [6.13, 2.04, 16.14], [6.13, 2.04, 18.12], [4.09, 0.0, 18.52], [6.13, 2.04, 20.88], [4.09, 0.0, 21.16], [4.09, 8.17, 23.14], [8.16, 4.06, 25.09], [6.32, 2.17, 25.71], [6.14, 6.14, 6.55], [4.1, 4.1, 7.05], [4.09, 4.09, 9.02], [8.17, 8.17, 10.99], [6.13, 6.13, 11.39], [4.09, 4.09, 13.75], [6.13, 6.13, 14.15], [6.13, 6.13, 16.14], [6.13, 6.13, 18.12], [4.09, 4.09, 18.52], [6.13, 6.13, 20.88], [4.1, 4.09, 21.87], [4.09, 4.07, 23.84], [8.17, 8.15, 25.11], [6.01, 6.32, 25.55], [4.89, 6.5, 41.45], [3.66, 2.8, 41.08], [4.49, 5.29, 41.08], [4.89, 2.41, 40.18], [5.71, 4.86, 40.18], [5.28, 3.64, 39.28], [2.86, 4.45, 39.27], [4.89, 6.5, 38.37], [4.07, 4.04, 38.37], [3.66, 2.82, 37.49], [4.48, 5.27, 37.49], [4.89, 2.41, 36.59], [5.71, 4.86, 36.59], [5.3, 3.63, 35.7], [2.85, 4.45, 35.7], [4.89, 6.49, 34.8], [4.07, 4.04, 34.8], [3.66, 2.82, 33.9], [4.48, 5.27, 33.9], [3.25, 5.68, 33.0], [5.71, 4.86, 33.0], [5.3, 3.63, 32.11], [2.85, 4.45, 32.11], [4.88, 6.46, 31.22], [4.07, 4.03, 31.22], [3.66, 2.81, 30.31], [4.48, 5.25, 30.31], [3.26, 5.62, 29.39], [5.67, 4.81, 29.39], [5.23, 3.64, 28.47], [2.9, 4.42, 28.47], [4.07, 4.04, 27.83], [6.52, 3.23, 41.45], [5.29, 7.71, 41.08], [6.12, 2.02, 41.08], [6.52, 7.31, 40.18], [7.34, 1.59, 40.18], [6.92, 0.37, 39.28], [4.5, 1.18, 39.27], [6.53, 3.23, 38.37], [5.71, 0.77, 38.37], [5.3, 7.72, 37.49], [6.12, 2.0, 37.49], [6.52, 7.31, 36.59], [7.34, 1.59, 36.59], [6.93, 0.36, 35.7], [4.48, 1.18, 35.7], [6.52, 3.22, 34.8], [5.71, 0.77, 34.8], [5.3, 7.72, 33.9], [6.12, 2.0, 33.9], [4.89, 2.41, 33.0], [7.34, 1.59, 33.0], [6.93, 0.36, 32.11], [4.48, 1.18, 32.11], [6.52, 3.22, 31.23], [5.7, 0.78, 31.22], [5.29, 7.69, 30.34], [6.11, 2.01, 30.31], [4.89, 2.45, 29.39], [7.33, 1.58, 29.43], [6.88, 0.36, 28.53], [4.48, 1.17, 28.53], [5.66, 0.72, 28.18], [1.62, 4.86, 41.45], [0.39, 1.17, 41.08], [1.22, 3.65, 41.08], [1.62, 0.77, 40.18], [2.44, 3.23, 40.18], [2.01, 2.0, 39.28], [7.77, 2.81, 39.27], [1.62, 4.86, 38.37], [0.8, 2.41, 38.37], [0.39, 1.18, 37.49], [1.21, 3.63, 37.49], [1.62, 0.77, 36.59], [2.44, 3.22, 36.59], [2.03, 2.0, 35.7], [7.75, 2.82, 35.7], [1.62, 4.86, 34.8], [0.8, 2.41, 34.8], [0.39, 1.18, 33.9], [1.21, 3.63, 33.9], [8.16, 4.04, 33.0], [2.44, 3.22, 33.0], [2.03, 2.0, 32.11], [7.75, 2.82, 32.11], [1.62, 4.86, 31.23], [0.78, 2.41, 31.22], [0.37, 1.17, 30.33], [1.21, 3.65, 30.32], [8.16, 4.03, 29.42], [2.46, 3.26, 29.4], [1.99, 2.01, 28.52], [7.74, 2.8, 28.53], [0.78, 2.42, 28.18], [3.25, 1.59, 41.45], [2.02, 6.07, 41.08], [2.85, 0.38, 41.08], [3.26, 5.68, 40.18], [4.07, 8.13, 40.18], [3.65, 6.91, 39.28], [1.23, 7.72, 39.27], [3.26, 1.59, 38.37], [2.44, 7.31, 38.37], [2.03, 6.09, 37.49], [2.85, 0.36, 37.49], [3.25, 5.68, 36.59], [4.07, 8.13, 36.59], [3.66, 6.9, 35.7], [1.21, 7.72, 35.7], [3.25, 1.59, 34.8], [2.44, 7.31, 34.8], [2.03, 6.09, 33.9], [2.85, 0.36, 33.9], [1.62, 0.77, 33.0], [4.07, 8.13, 33.0], [3.66, 6.9, 32.11], [1.21, 7.72, 32.11], [3.26, 1.59, 31.22], [2.44, 7.3, 31.23], [2.03, 6.06, 30.32], [2.84, 0.38, 30.33], [1.6, 0.77, 29.43], [4.06, 8.12, 29.44], [3.67, 6.89, 28.53], [1.25, 7.71, 28.52], [2.48, 7.34, 28.18], [8.16, 8.13, 41.45], [6.93, 4.44, 41.08], [7.76, 6.92, 41.08], [8.16, 4.04, 40.18], [0.8, 6.5, 40.18], [0.38, 5.27, 39.28], [6.13, 6.08, 39.27], [8.16, 8.13, 38.37], [7.34, 5.68, 38.37], [6.93, 4.45, 37.49], [7.75, 6.9, 37.49], [8.16, 4.04, 36.59], [0.8, 6.49, 36.59], [0.39, 5.27, 35.7], [6.12, 6.09, 35.7], [8.16, 8.13, 34.8], [7.34, 5.68, 34.8], [6.93, 4.45, 33.9], [7.75, 6.9, 33.9], [6.52, 7.31, 33.0], [0.8, 6.49, 33.0], [0.39, 5.27, 32.11], [6.12, 6.09, 32.11], [8.16, 8.12, 31.23], [7.34, 5.68, 31.2], [6.93, 4.43, 30.3], [7.76, 6.92, 30.32], [6.52, 7.3, 29.45], [0.81, 6.49, 29.43], [0.4, 5.26, 28.53], [6.13, 6.07, 28.52], [7.37, 5.64, 28.19]], "relaxed_positions_A": [[2.05, 2.05, 6.55], [0.01, 0.01, 7.05], [0.0, 0.01, 9.02], [4.09, 4.09, 10.99], [2.04, 2.04, 11.39], [0.0, 0.0, 13.75], [2.04, 2.04, 14.15], [2.04, 2.04, 16.14], [2.04, 2.04, 18.12], [0.0, 0.0, 18.52], [2.04, 2.04, 20.88], [0.0, 0.0, 21.15], [8.17, 8.17, 23.12], [4.08, 4.05, 26.3], [2.11, 1.68, 25.64], [2.05, 6.14, 6.55], [0.01, 4.1, 7.05], [0.0, 4.09, 9.02], [4.09, 8.17, 10.99], [2.04, 6.13, 11.39], [0.0, 4.09, 13.75], [2.04, 6.13, 14.15], [2.04, 6.13, 16.14], [2.04, 6.13, 18.12], [0.0, 4.09, 18.52], [2.04, 6.13, 20.88], [0.0, 4.09, 21.13], [8.16, 4.08, 23.1], [4.04, 8.1, 25.02], [1.7, 5.95, 25.86], [6.14, 2.05, 6.55], [4.1, 0.01, 7.05], [4.09, 0.01, 9.02], [8.17, 4.09, 10.99], [6.13, 2.04, 11.39], [4.09, 0.0, 13.75], [6.13, 2.04, 14.15], [6.13, 2.04, 16.14], [6.13, 2.04, 18.12], [4.09, 0.0, 18.52], [6.13, 2.04, 20.88], [4.09, 0.0, 21.11], [4.07, 8.15, 23.08], [8.14, 4.08, 25.04], [6.45, 2.18, 25.88], [6.14, 6.14, 6.55], [4.1, 4.1, 7.05], [4.09, 4.09, 9.02], [8.17, 8.17, 10.99], [6.13, 6.13, 11.39], [4.09, 4.09, 13.75], [6.13, 6.13, 14.15], [6.13, 6.13, 16.14], [6.13, 6.13, 18.12], [4.09, 4.09, 18.52], [6.13, 6.13, 20.88], [4.09, 4.09, 22.3], [4.09, 4.08, 24.23], [8.16, 8.16, 25.06], [6.06, 6.46, 25.65], [4.89, 6.5, 41.48], [3.66, 2.8, 41.11], [4.49, 5.28, 41.11], [4.89, 2.41, 40.21], [5.71, 4.86, 40.21], [5.29, 3.64, 39.31], [2.86, 4.45, 39.31], [4.89, 6.49, 38.41], [4.08, 4.04, 38.41], [3.67, 2.82, 37.52], [4.48, 5.27, 37.52], [4.89, 2.41, 36.63], [5.71, 4.86, 36.63], [5.3, 3.63, 35.73], [2.85, 4.45, 35.73], [4.89, 6.49, 34.83], [4.08, 4.04, 34.83], [3.67, 2.82, 33.93], [4.48, 5.27, 33.93], [3.26, 5.68, 33.04], [5.71, 4.86, 33.04], [5.3, 3.63, 32.14], [2.85, 4.45, 32.14], [4.89, 6.48, 31.24], [4.08, 4.04, 31.24], [3.66, 2.81, 30.34], [4.49, 5.27, 30.34], [3.26, 5.61, 29.4], [5.66, 4.8, 29.4], [5.24, 3.65, 28.5], [2.91, 4.43, 28.5], [4.07, 4.05, 27.7], [6.53, 3.23, 41.48], [5.3, 7.7, 41.11], [6.13, 2.02, 41.11], [6.53, 7.31, 40.21], [7.35, 1.59, 40.21], [6.92, 0.37, 39.31], [4.5, 1.18, 39.31], [6.53, 3.22, 38.41], [5.71, 0.77, 38.41], [5.3, 7.72, 37.52], [6.12, 2.0, 37.52], [6.53, 7.31, 36.63], [7.35, 1.59, 36.63], [6.94, 0.36, 35.73], [4.48, 1.18, 35.73], [6.53, 3.22, 34.83], [5.71, 0.77, 34.83], [5.3, 7.72, 33.93], [6.12, 2.0, 33.93], [4.89, 2.41, 33.04], [7.35, 1.59, 33.04], [6.94, 0.36, 32.14], [4.48, 1.18, 32.14], [6.52, 3.22, 31.24], [5.71, 0.78, 31.24], [5.3, 7.7, 30.35], [6.12, 2.01, 30.34], [4.88, 2.48, 29.4], [7.34, 1.59, 29.45], [6.91, 0.37, 28.54], [4.48, 1.18, 28.54], [5.68, 0.74, 28.22], [1.62, 4.86, 41.48], [0.39, 1.16, 41.11], [1.22, 3.65, 41.11], [1.62, 0.77, 40.21], [2.44, 3.23, 40.21], [2.02, 2.0, 39.31], [7.77, 2.81, 39.31], [1.62, 4.86, 38.41], [0.81, 2.41, 38.41], [0.4, 1.18, 37.52], [1.22, 3.63, 37.52], [1.62, 0.77, 36.63], [2.44, 3.22, 36.63], [2.03, 2.0, 35.73], [7.75, 2.82, 35.73], [1.62, 4.86, 34.83], [0.81, 2.41, 34.83], [0.4, 1.18, 33.93], [1.22, 3.63, 33.93], [8.16, 4.04, 33.04], [2.44, 3.22, 33.04], [2.03, 2.0, 32.14], [7.75, 2.82, 32.14], [1.63, 4.86, 31.24], [0.81, 2.41, 31.24], [0.39, 1.17, 30.35], [1.23, 3.65, 30.35], [8.16, 4.04, 29.47], [2.49, 3.28, 29.41], [2.02, 2.0, 28.54], [7.77, 2.81, 28.55], [0.82, 2.44, 28.22], [3.26, 1.59, 41.48], [2.03, 6.07, 41.11], [2.86, 0.38, 41.11], [3.26, 5.68, 40.21], [4.08, 8.13, 40.21], [3.65, 6.91, 39.31], [1.23, 7.71, 39.31], [3.26, 1.59, 38.41], [2.44, 7.31, 38.41], [2.03, 6.08, 37.52], [2.85, 0.36, 37.52], [3.26, 5.68, 36.63], [4.08, 8.13, 36.63], [3.67, 6.9, 35.73], [1.22, 7.72, 35.73], [3.26, 1.59, 34.83], [2.44, 7.31, 34.83], [2.03, 6.08, 33.93], [2.85, 0.36, 33.93], [1.62, 0.77, 33.04], [4.08, 8.13, 33.04], [3.67, 6.9, 32.14], [1.22, 7.72, 32.14], [3.26, 1.6, 31.24], [2.44, 7.3, 31.24], [2.03, 6.07, 30.34], [2.86, 0.38, 30.35], [1.63, 0.78, 29.45], [4.08, 8.13, 29.45], [3.68, 6.91, 28.53], [1.24, 7.72, 28.54], [2.48, 7.34, 28.22], [8.16, 8.13, 41.48], [6.93, 4.43, 41.11], [7.76, 6.92, 41.11], [8.16, 4.04, 40.21], [0.81, 6.5, 40.21], [0.38, 5.27, 39.31], [6.13, 6.08, 39.31], [8.16, 8.13, 38.41], [7.35, 5.68, 38.41], [6.94, 4.45, 37.52], [7.75, 6.9, 37.52], [8.16, 4.04, 36.63], [0.81, 6.49, 36.63], [0.4, 5.27, 35.73], [6.12, 6.08, 35.73], [8.16, 8.13, 34.83], [7.35, 5.68, 34.83], [6.94, 4.45, 33.93], [7.75, 6.9, 33.93], [6.53, 7.31, 33.04], [0.81, 6.49, 33.04], [0.4, 5.27, 32.14], [6.12, 6.08, 32.14], [8.16, 8.13, 31.25], [7.34, 5.67, 31.24], [6.92, 4.43, 30.35], [7.76, 6.92, 30.35], [6.53, 7.3, 29.45], [0.81, 6.49, 29.45], [0.38, 5.27, 28.55], [6.13, 6.08, 28.54], [7.33, 5.64, 28.22]], "largest_force_eV_per_A": 0.163}, "notes_on_the_results": {"warnings": ["BN's bare levels, and so the dipole, are those of its partly filled plane, and may be far from a real surface's. So may the line-up, where the crystals hardly bond."]}, "run_times": ["structure search with the learned potential PET-MAD and D3 (220 atoms): 984 s on 16 vCPUs (AMD EPYC).", "r²SCAN+rVV10 potentials and edges of a bulk crystal in our DFT code, 2 runs (2 to 5 atoms): 5 s each on 16 vCPUs (AMD EPYC).", "HSE06 band edges of a bulk crystal in our DFT code, 2 runs (2 to 5 atoms): 6 to 8 s each on 16 vCPUs (AMD EPYC).", "r²SCAN+rVV10 relaxation of a slab in our DFT code, 5 runs (60 to 220 atoms): 47 to 1,843 s each on 16 vCPUs (AMD EPYC, Intel Xeon).", "r²SCAN+rVV10 single point of a slab in our DFT code, 5 runs (60 to 220 atoms): 44 to 412 s each on 16 vCPUs (AMD EPYC, Intel Xeon)."]}